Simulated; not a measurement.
{"series": "Wet etching by OH⁻, with 2 further water molecules: Si(OH)₃ bound to SiH₃ through a bridge", "what_changes": "the bridge", "about": "These values are gathered from the members' own records, and the series may have further members that aren't given here. A pair of members is compared in the methods that have both. The methods disagree on it if two put it in opposite orders, each by more than any stated margin, and it's otherwise too close to tell if one is within that margin. Signs are counted likewise. A percentage is null where the mean size is within the margin. Agreement between methods doesn't show that they're right.", "quantities": [{"quantity": "the free-energy barrier at 25 °C, in kJ/mol, as the largest rise from the separate reactants, their complex or an intermediate", "methods_and_checks": ["Each cluster is a free molecule, whose name gives the bond that breaks after a dash, or as atoms 1 and 2 of its SMILES, and one step's rate isn't a film's etch rate. The functionals' values are def2-TZVPD single points by PySCF 2.15.1, in SMD water unless another continuum is named, on B3LYP-D4's structures, which a learned potential proposed, and with B3LYP-D4's vibrations. Any CCSD(T) is Psi4 1.11's DLPNO, with MP2's correction to the basis limit and ωB97M-V's solvation. The separate reactants are the cluster alone, and the etchant with its waters, each at 1 mol/L but for water, which is pure. Every method's barrier is along the path whose top is the lowest found by ωB97M-V, though it may start from a minimum beside that path, and every method's highest free energy is on that same path, which needn't be the lowest by the other methods. These calculations missed their check against measurements. ωB97M-V's barriers are 13 kJ/mol (17%) off on average for molecules in water, and order 49 of 53 clearly different pairs rightly, but its differences are about as far off as the measured ones are large. Against films' etch rates it's 27 kJ/mol (30%) off for Si, Ge and their compounds, and 44 (54%) too low for metals' oxides. It orders only 24 of 35 clear pairs of films rightly, and wrongly makes nitride faster than silica in dilute HF, and Ge slower than Si in H₂O₂.", "Water's own path also runs in such a bath, so a barrier above water's doesn't mean that this etchant slows the step."], "members": [{"member": "Si(OH)₃–OSiH₃", "note": "Associative.", "ωB97M-V": 49.3, "PBE0-D3(BJ)": 56.4, "r²SCAN-D4": 49.7, "LC-ωPBE-D3(BJ)": 53.6, "CCSD(T)": 52.9, "ωB97M-V in C-PCM": 44.2}, {"member": "Si(OH)₃–NHSiH₃", "note": "Associative. Its record lists a doubt.", "ωB97M-V": 53.4, "PBE0-D3(BJ)": 56.3, "r²SCAN-D4": 51.1, "LC-ωPBE-D3(BJ)": 53.1, "CCSD(T)": 56.9, "ωB97M-V in C-PCM": 53.7}, {"member": "Si(OH)₃–CH₂SiH₃", "note": "Associative.", "ωB97M-V": 95.8, "PBE0-D3(BJ)": 101.6, "r²SCAN-D4": 97.5, "LC-ωPBE-D3(BJ)": 109.7, "CCSD(T)": 97.3, "ωB97M-V in C-PCM": 86.4}], "agreement": {"margin": 4.0, "all methods": {"on_each_member's_sign": {"agree": 3, "disagree": 0}, "on_each_pair's_order": {"agree": 2, "disagree": 0, "too_close_to_tell": 1}}, "PBE0-D3(BJ) against ωB97M-V": {"on_each_member's_sign": {"agree": 3, "disagree": 0}, "on_each_pair's_order": {"agree": 2, "disagree": 0, "too_close_to_tell": 1}, "mean_difference": 5.27, "mean_absolute_difference_as_percent_of_the_mean_size": 8.0, "mean_absolute_difference_in_changes_between_members_as_percent_of_their_mean_size": 9.0}, "r²SCAN-D4 against ωB97M-V": {"on_each_member's_sign": {"agree": 3, "disagree": 0}, "on_each_pair's_order": {"agree": 2, "disagree": 0, "too_close_to_tell": 1}, "mean_difference": -0.0667, "mean_absolute_difference_as_percent_of_the_mean_size": 2.2, "mean_absolute_difference_in_changes_between_members_as_percent_of_their_mean_size": 8.6}, "LC-ωPBE-D3(BJ) against ωB97M-V": {"on_each_member's_sign": {"agree": 3, "disagree": 0}, "on_each_pair's_order": {"agree": 2, "disagree": 0, "too_close_to_tell": 1}, "mean_difference": 5.97, "mean_absolute_difference_as_percent_of_the_mean_size": 9.3, "mean_absolute_difference_in_changes_between_members_as_percent_of_their_mean_size": 30.5}, "CCSD(T) against ωB97M-V": {"on_each_member's_sign": {"agree": 3, "disagree": 0}, "on_each_pair's_order": {"agree": 2, "disagree": 0, "too_close_to_tell": 1}, "mean_difference": 2.87, "mean_absolute_difference_as_percent_of_the_mean_size": 4.3, "mean_absolute_difference_in_changes_between_members_as_percent_of_their_mean_size": 4.5}, "ωB97M-V in C-PCM against ωB97M-V": {"on_each_member's_sign": {"agree": 3, "disagree": 0}, "on_each_pair's_order": {"agree": 3, "disagree": 0}, "mean_difference": -4.73, "mean_absolute_difference_as_percent_of_the_mean_size": 7.5, "mean_absolute_difference_in_changes_between_members_as_percent_of_their_mean_size": 20.9}}}, {"quantity": "the path's highest free energy above the separate reactants at 25 °C, in kJ/mol", "methods_and_checks": ["Each cluster is a free molecule, whose name gives the bond that breaks after a dash, or as atoms 1 and 2 of its SMILES, and one step's rate isn't a film's etch rate. The functionals' values are def2-TZVPD single points by PySCF 2.15.1, in SMD water unless another continuum is named, on B3LYP-D4's structures, which a learned potential proposed, and with B3LYP-D4's vibrations. Any CCSD(T) is Psi4 1.11's DLPNO, with MP2's correction to the basis limit and ωB97M-V's solvation. The separate reactants are the cluster alone, and the etchant with its waters, each at 1 mol/L but for water, which is pure. Every method's barrier is along the path whose top is the lowest found by ωB97M-V, though it may start from a minimum beside that path, and every method's highest free energy is on that same path, which needn't be the lowest by the other methods. These calculations missed their check against measurements. ωB97M-V's barriers are 13 kJ/mol (17%) off on average for molecules in water, and order 49 of 53 clearly different pairs rightly, but its differences are about as far off as the measured ones are large. Against films' etch rates it's 27 kJ/mol (30%) off for Si, Ge and their compounds, and 44 (54%) too low for metals' oxides. It orders only 24 of 35 clear pairs of films rightly, and wrongly makes nitride faster than silica in dilute HF, and Ge slower than Si in H₂O₂.", "Water's own path also runs in such a bath, so a barrier above water's doesn't mean that this etchant slows the step."], "members": [{"member": "Si(OH)₃–OSiH₃", "ωB97M-V": 23.9, "PBE0-D3(BJ)": 28.9, "r²SCAN-D4": 21.1, "LC-ωPBE-D3(BJ)": 31.2, "CCSD(T)": 27.7, "ωB97M-V in C-PCM": 14.4}, {"member": "Si(OH)₃–NHSiH₃", "ωB97M-V": 34.1, "PBE0-D3(BJ)": 34.6, "r²SCAN-D4": 27.6, "LC-ωPBE-D3(BJ)": 37.1, "CCSD(T)": 36.4, "ωB97M-V in C-PCM": 28.5}, {"member": "Si(OH)₃–CH₂SiH₃", "ωB97M-V": 78.6, "PBE0-D3(BJ)": 82.2, "r²SCAN-D4": 75.9, "LC-ωPBE-D3(BJ)": 96.0, "CCSD(T)": 79.1, "ωB97M-V in C-PCM": 65.5}], "agreement": {"margin": 4.0, "all methods": {"on_each_member's_sign": {"agree": 3, "disagree": 0}, "on_each_pair's_order": {"agree": 3, "disagree": 0}}, "PBE0-D3(BJ) against ωB97M-V": {"on_each_member's_sign": {"agree": 3, "disagree": 0}, "on_each_pair's_order": {"agree": 3, "disagree": 0}, "mean_difference": 3.03, "mean_absolute_difference_as_percent_of_the_mean_size": 6.7, "mean_absolute_difference_in_changes_between_members_as_percent_of_their_mean_size": 8.2}, "r²SCAN-D4 against ωB97M-V": {"on_each_member's_sign": {"agree": 3, "disagree": 0}, "on_each_pair's_order": {"agree": 3, "disagree": 0}, "mean_difference": -4.0, "mean_absolute_difference_as_percent_of_the_mean_size": 8.8, "mean_absolute_difference_in_changes_between_members_as_percent_of_their_mean_size": 6.9}, "LC-ωPBE-D3(BJ) against ωB97M-V": {"on_each_member's_sign": {"agree": 3, "disagree": 0}, "on_each_pair's_order": {"agree": 3, "disagree": 0}, "mean_difference": 9.23, "mean_absolute_difference_as_percent_of_the_mean_size": 20.3, "mean_absolute_difference_in_changes_between_members_as_percent_of_their_mean_size": 26.3}, "CCSD(T) against ωB97M-V": {"on_each_member's_sign": {"agree": 3, "disagree": 0}, "on_each_pair's_order": {"agree": 3, "disagree": 0}, "mean_difference": 2.2, "mean_absolute_difference_as_percent_of_the_mean_size": 4.8, "mean_absolute_difference_in_changes_between_members_as_percent_of_their_mean_size": 6.0}, "ωB97M-V in C-PCM against ωB97M-V": {"on_each_member's_sign": {"agree": 3, "disagree": 0}, "on_each_pair's_order": {"agree": 3, "disagree": 0}, "mean_difference": -9.4, "mean_absolute_difference_as_percent_of_the_mean_size": 20.6, "mean_absolute_difference_in_changes_between_members_as_percent_of_their_mean_size": 13.7}}}]}